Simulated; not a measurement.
{"formula": "Ag5Ge2O6", "space_group": "P-31m", "property": "plasma frequency and Fermi velocity", "method": {"name": "r²SCAN", "program": "The DFT code and BoltzTraP2 26.3.1", "known_error": "In our tests on 28 metals, its plasma frequencies missed the measured ones by 13% in the median and were mostly too high, most of all in the magnets Fe and FeSn, at 1.7 and 2.6 times the measured."}, "notes": ["BoltzTraP2 interpolated the bands from 182 irreducible k-points. The sums over the Fermi surface are at 300 K, without spin–orbit coupling. The plasma frequency is Drude's, unscreened. All electrons are taken to have one mean free path λ, which isn't calculated. Correlations that make electrons heavier are left out."], "structure": {"cell": {"a": 5.332, "c": 6.577}, "sites": [["Ag", "2e", 0, 0, 0.2078], ["Ag", "3f", 0.5, 0, 0], ["Ge", "2d", "1/3", "2/3", 0.5], ["O", "6k", 0.403, 0, 0.3387]], "relaxed_in": "r²SCAN", "starting_structure": "a guess, made by putting other elements into another crystal's structure, and relaxing or resizing it with learned potentials"}, "values": {"plasma_frequency_eV": 2.35, "rms_fermi_velocity_1e5_m_per_s": 4.47, "resistivity_times_mean_free_path_1e-16_ohm_m2": 42.0, "lowest_plasma_frequency_eV": 1.21, "highest_plasma_frequency_eV": 3.69, "resistivity_times_mean_free_path_along_best_axis_1e-16_ohm_m2": 17.8, "resistivity_times_mean_free_path_along_worst_axis_1e-16_ohm_m2": 131}, "ground_state": {"method": "r²SCAN", "program": "dft", "energy_above_hull_meV_per_atom": 72, "magnetic_order": "none"}, "notes_on_the_results": {"notes": ["The plasma frequency is 1.21 eV in the ab plane and 3.69 along c, with a root mean square of 2.35. On their own k-mesh, these sums have 0.13 states per eV and atom at the Fermi level.", "The resistivity times λ is 131 × 10⁻¹⁶ Ω m² in the ab plane and 17.8 along c, with a harmonic mean of 42.0."]}, "run_times": {"this_property": ["r²SCAN single point with band energies, 3 runs (13 atoms, 294 k-points): from 11 s (bands at 69 k-points) to 17 s (bands at 182 k-points) on 16 vCPUs, summing to 40 s.", "BoltzTraP2, band interpolation and Boltzmann transport, 2 runs (13 atoms, 1 band): 2 s (182 irreducible k-points) and 3 s (69 irreducible k-points) on 4 vCPUs (AMD EPYC).", "Together these used 11 vCPU-minutes."]}}